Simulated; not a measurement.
{"material": "Pmmn RuB₂(110) on Cmc2₁ SrBi₂Ta₂O₉(110)", "family": "metals on semiconductors and insulators", "design": {"substrate": "SrBi2Ta2O9", "film": "RuB2", "fit": 1}, "method": "One abrupt interface between two stoichiometric slabs in vacuum, at 0 K, with the film strained to the substrate. Indices are on the axes of each space group's standard setting. Each crystal was relaxed beforehand in r²SCAN+rVV10 in VASP. The learned potential PET-MAD ranked its faces and endings, and with D3 chose the arrangement, and but for magnetic metals and some other magnets set the film's thinning and inner displacements and each slab's far face, which DFT holds as they are. r²SCAN+rVV10 in our DFT code (PAW, 480 eV, dipole correction) relaxed up to 6 Å on each side of the interface, and the same atoms of each slab alone, for up to three pairs of endings. The values are those of the pair with the highest work of separation less the cost of its two cuts, which is the potential's less what the bare slabs gain in DFT. Band edges are those of the unstrained bulk crystals in HSE06, plus any spin–orbit shift from r²SCAN in VASP, lined up by the atoms' potentials in each slab's middle, and followed to the interface along any field there.", "check_against_measurements": {"summary": "The barriers were compared with published measurements on 249 pairs, whatever face was measured and with a pair's two barriers related by its measured gap, and were 0.45 eV off for electrons and 0.53 for holes (root mean square), with the largest misses on wide gaps. Their differences between two substrates under one metal beat predicting none, though for electrons only narrowly without the gaps of over 5 eV, but those between two metals on one substrate didn't: they were 0.44 eV off against 0.38, though 70% of those measured at 0.2 eV or more had the right sign. The works were compared with those of 62 pairs, mostly from liquid drops on ceramics or glass and then raised by 28% (the median by which the solid metals' calculated surface energies exceed their liquids' measured surface tensions), and were 0.76 J/m² too high on average, most of all on nitrides, SiC and diamond, and their differences were worse than predicting none (1.04 against 0.54 J/m²). The dipole is unchecked. Where two metals' barriers were calculated to differ by 0.65 eV or more, the measured difference was typically a third of that, so a ranking of metals is the calculation's, and may not hold in real contacts. The 25 electron barriers that were calculated at 0.6 eV or less, with 1.5 eV or more for holes, were 0.5 eV too low on average. About a fifth of the library was added after this comparison: most of its magnets, ordered alloys and semimetals, every crystal of over 24 atoms, and those with Pr, Nd or a noble gas. Eleven electron barriers with those metals, seven of them Cr's, were then 0.77 eV off, or 0.43 without Cr on BN, which was 2.2 eV too low. Three more were stopped unfinished.", "properties": {"electron barrier": {"bar": "missed, with an error in a change of substrate of 0.63 eV, against a bar of 0.40 and 1.31 for predicting no change", "least_change_taken_as_resolved": "0.65 eV"}, "hole barrier": {"bar": "missed, with an error in a change of substrate of 0.80 eV, against a bar of 0.40 and 1.71 for predicting no change", "least_change_taken_as_resolved": "0.8 eV"}}, "failed": {"a barrier's change between two metals on one substrate": "an error of 0.44 eV, against a bar of 0.40 and 0.38 for predicting no change", "work of separation": "an error in a change of 1.04 J/m², against a bar of 0.45 and 0.54 for predicting no change"}}, "known_limit": "Against measurements of liquid metals on crystals with a gap, this method's works of separation did worse than predicting no change. They are those of ideal, clean faces, and can be many times the measured ones, above all on diamond, SiC and nitrides. Our DFT code often warns that a k-mesh, which is shifted off Γ, lacks the crystal's symmetry. For 107 bulk crystals with that warning, the HSE06 gaps were within 0.1 eV of VASP's. Its effect on the slabs is untested.", "warnings": ["Only those faces of SrBi₂Ta₂O₉ that have small cells were tried, so it may have one of lower energy.", "Nothing tests how far the two crystals would react in time, or whether this interface could be grown. Other faces, endings or oxygen contents can give very different values."], "caution": "Some of these results are doubtful; see the notes after them.", "substrate": {"formula": "SrBi2Ta2O9", "space_group": "Cmc2_1", "lattice_lengths_A": [24.755, 5.533, 5.518], "face": "(110)", "cells_in_the_ending": 1, "outer_planes_before_relaxing": "BiO, O at 0.4 Å, O at 0.7 Å, Ta at 1.2 Å (the cut goes through a plane of BiO₃, and leaves it partly filled, with BiO)", "on_the_relaxed_bare_face": "each element's outermost atom lies at a depth of 0.0 Å for O, 0.4 Å for Bi, 1.3 Å for Sr and 1.3 Å for Ta", "hse06_gap_eV": 3.74, "r2scan_rvv10_gap_without_spin_orbit_coupling_eV": 2.9, "spin_orbit_coupling_included": true, "bare_ionisation_energy_eV": 6.86, "bare_electron_affinity_eV": 3.12}, "film": {"formula": "RuB2", "space_group": "Pmmn", "lattice_lengths_A": [2.861, 4.645, 4.038], "face": "(110)", "cells_in_the_ending": 1, "outer_planes_before_relaxing": "B₂, Ru₂ at 0.5 Å, B₂ at 1.0 Å, B₂ at 2.4 Å", "on_the_relaxed_bare_face": "each element's outermost atom lies at a depth of 0.0 Å for B and 0.3 Å for Ru", "note": "The lattice lengths are the unstrained crystal's, and the bare levels the strained film's.", "bare_work_function_eV": 5.13}, "fit": "3 cells of RuB₂(110) on 1 of SrBi₂Ta₂O₉(110), with [1-10] along [001], in 70.0 Å² and 202 atoms; the film is strained by +4.7% and +1.1% in the plane and −1.5% along its normal", "values": {"electron_barrier_eV": 0.54, "hole_barrier_eV": 3.2, "work_of_separation_J_per_m2": 1.42, "shortest_distance_across_A": 1.39, "interface_dipole_eV": 1.46}, "standard_errors": {}, "definitions": {"electron_barrier_eV": "The substrate's conduction edge less the Fermi level.", "hole_barrier_eV": "The Fermi level less the substrate's valence edge.", "work_of_separation_J_per_m2": "The energy to part the interface into two relaxed slabs, with the film still strained.", "shortest_distance_across_A": "The shortest distance between an atom of the substrate and one of the film.", "interface_dipole_eV": "How far joining raises the film's levels against the substrate's, from where a common vacuum level puts them."}, "search": ["the learned potential PET-MAD, with D3's dispersion, relaxed 48 placings of 3 pairs of endings, and has a work of separation of 1.37 J/m² for this one", "SrBi₂Ta₂O₉ ends, before relaxing and in one cell of its face, in BiO, O at 0.4 Å, O at 0.7 Å, Ta at 1.2 Å (the cut goes through a plane of BiO₃, and leaves it partly filled, with BiO)", "RuB₂ ends, before relaxing and in one cell of its face, in B₂, Ru₂ at 0.5 Å, B₂ at 1.0 Å, B₂ at 2.4 Å"], "other_endings": ["in the same DFT with SrBi₂Ta₂O₉ ending in O, BiO at 0.8 Å, TaO₂ at 1.3 Å, SrO₂ at 1.7 Å (the cut goes through a plane of BiO₂, and leaves it partly filled, with O), which ranks 0.11 J/m² behind: electron barrier 0.71 eV, hole barrier 3.02 eV, dipole +0.98 eV and work of separation 1.33 J/m², with a bare ionisation energy of 7.17 eV for SrBi₂Ta₂O₉ and B–O nearest across (its joined cell's furthest atom, of O, moved 0.68 Å)", "in the same DFT with SrBi₂Ta₂O₉ ending in O, BiO at 1.0 Å, TaO₂ at 1.5 Å, SrO₂ at 1.9 Å (the cut goes through a plane of BiO₃, and leaves it partly filled, with O), which ranks 0.16 J/m² behind: electron barrier 0.46 eV, hole barrier 3.28 eV, dipole +1.08 eV and work of separation 1.28 J/m², with a bare ionisation energy of 7.33 eV for SrBi₂Ta₂O₉ and B–O nearest across (its joined cell's furthest atom, of O, moved 0.47 Å)"], "bonding": "shortest distance across 1.39 Å (B–O, the film's atom first); contacts within 1.17 times their covalent radii and 0.7 Å of both atoms' shortest: B–O 4.3 per nm² at 1.39–1.44 Å, B–Bi 2.9 per nm² at 2.51–2.54 Å, Ru–Bi 1.4 per nm² at 3.02 Å, Ru–Ta 1.4 per nm² at 3.02 Å, Ru–Sr 1.4 per nm² at 3.34 Å", "structure": {"cell_A": [[5.518, 0.0, 0.0], [0.0, 12.683, 0.0], [0.0, 0.0, 48.0]], "symbols": "O Bi O O Ta O Sr O O Ta O O Bi O O Bi O O Ta O O Sr O Ta O O O Bi Bi O O O Ta O Sr O O Ta O O Bi O O Bi O O Ta O O Sr O Ta O O O Bi Bi O O O Ta O Sr O O Ta O O Bi O O Bi O O Ta O O Sr O Ta O O O Bi Bi O O O Ta O Sr O O Ta O O Bi O O Bi O O Ta O O Sr O Ta O O Bi O B B Ru Ru B B B B Ru Ru B B B B Ru Ru B B B B Ru Ru B B B B Ru Ru B B B B Ru Ru B B B B Ru Ru B B B B Ru Ru B B B B Ru Ru B B B B Ru Ru B B B B Ru Ru B B B B Ru Ru B B B B Ru Ru B B B B Ru Ru B B B B Ru Ru B B", "substrate_atoms": 112, "positions_from_the_learned_potential_A": [[4.89, 2.2, 7.08], [0.32, 9.38, 7.42], [5.45, 12.06, 7.93], [3.93, 5.93, 8.08], [0.06, 1.15, 8.36], [1.66, 10.08, 8.82], [3.06, 3.65, 8.33], [4.48, 9.5, 8.96], [0.53, 4.24, 8.83], [5.47, 5.96, 9.06], [0.87, 7.47, 8.22], [1.77, 1.57, 9.2], [2.67, 8.49, 9.87], [4.44, 1.56, 9.79], [1.59, 6.09, 10.53], [5.43, 10.91, 10.39], [4.46, 5.84, 10.73], [2.75, 12.11, 10.9], [2.8, 1.25, 10.93], [2.88, 3.49, 10.98], [1.3, 9.51, 11.37], [0.03, 3.42, 11.32], [3.99, 9.58, 11.48], [2.8, 5.4, 11.79], [1.36, 1.46, 12.21], [4.12, 1.34, 12.43], [3.0, 7.09, 12.69], [5.26, 7.98, 12.71], [2.55, 10.61, 12.84], [0.15, 11.62, 12.88], [1.41, 4.71, 13.02], [4.17, 4.67, 13.19], [0.07, 0.67, 13.61], [1.3, 9.1, 14.03], [2.79, 2.71, 14.09], [4.06, 9.08, 14.14], [0.13, 2.67, 14.3], [0.07, 4.77, 14.53], [0.15, 6.65, 14.6], [1.6, 0.39, 14.86], [2.55, 7.58, 15.0], [4.36, 0.34, 15.09], [1.6, 4.49, 15.77], [5.3, 9.93, 15.86], [4.36, 4.44, 16.0], [2.91, 10.86, 16.26], [2.83, 0.06, 16.33], [2.89, 2.16, 16.56], [1.3, 8.43, 16.72], [0.03, 2.11, 16.77], [4.06, 8.41, 16.83], [2.83, 4.16, 17.25], [1.41, 0.16, 17.67], [4.17, 0.12, 17.84], [2.91, 5.89, 17.98], [5.3, 6.9, 18.02], [2.55, 9.4, 18.24], [0.15, 10.41, 18.28], [1.41, 3.5, 18.42], [4.17, 3.46, 18.59], [0.07, 12.14, 19.01], [1.3, 7.89, 19.43], [2.79, 1.51, 19.49], [4.06, 7.87, 19.54], [0.13, 1.46, 19.7], [0.07, 3.56, 19.93], [0.15, 5.44, 20.0], [1.6, 11.86, 20.26], [2.55, 6.37, 20.4], [4.36, 11.81, 20.49], [1.6, 3.28, 21.17], [5.3, 8.73, 21.26], [4.36, 3.23, 21.4], [2.91, 9.66, 21.66], [2.83, 11.53, 21.73], [2.89, 0.95, 21.96], [1.3, 7.23, 22.12], [0.03, 0.91, 22.17], [4.06, 7.2, 22.23], [2.83, 2.95, 22.65], [1.41, 11.63, 23.07], [4.16, 11.6, 23.33], [3.01, 4.69, 23.29], [5.3, 5.63, 23.3], [2.55, 8.15, 23.65], [0.2, 9.27, 23.95], [1.42, 2.31, 23.82], [4.17, 2.19, 23.99], [0.05, 11.04, 24.49], [1.32, 6.63, 24.77], [2.8, 0.34, 24.89], [4.1, 6.66, 24.81], [0.28, 0.29, 25.15], [0.08, 2.41, 25.29], [5.49, 4.24, 25.28], [1.52, 10.82, 25.94], [2.66, 5.13, 25.84], [4.33, 10.91, 26.14], [1.74, 2.29, 26.51], [5.39, 7.31, 26.48], [4.46, 1.89, 26.79], [3.01, 8.66, 26.99], [2.76, 10.43, 27.23], [2.89, 12.6, 27.69], [1.28, 5.9, 27.34], [0.13, 12.48, 27.75], [3.98, 5.97, 27.37], [2.87, 1.81, 27.93], [1.59, 10.41, 28.84], [3.79, 3.02, 29.09], [2.56, 6.96, 28.83], [1.31, 1.73, 29.11], [3.11, 7.25, 40.91], [0.35, 6.01, 40.92], [3.97, 5.18, 40.59], [1.21, 8.08, 40.59], [1.99, 6.01, 40.39], [4.74, 7.25, 40.39], [1.62, 7.22, 38.71], [4.38, 6.04, 38.71], [2.39, 5.19, 38.22], [5.15, 8.07, 38.23], [0.42, 6.05, 37.8], [3.18, 7.21, 37.8], [0.08, 7.21, 36.32], [2.84, 6.05, 36.32], [0.86, 5.19, 35.86], [3.63, 8.08, 35.87], [4.4, 6.06, 35.41], [1.64, 7.22, 35.41], [4.07, 7.22, 33.94], [1.29, 6.06, 33.94], [4.84, 5.19, 33.51], [2.09, 8.1, 33.52], [2.86, 6.05, 33.06], [0.1, 7.23, 33.04], [2.49, 7.25, 31.58], [5.24, 6.02, 31.43], [3.22, 5.21, 31.18], [0.51, 8.07, 31.13], [1.33, 6.01, 30.86], [4.12, 7.26, 30.87], [3.11, 11.48, 40.91], [0.35, 10.24, 40.92], [3.97, 9.41, 40.59], [1.21, 12.31, 40.59], [1.99, 10.24, 40.39], [4.74, 11.48, 40.39], [1.62, 11.45, 38.71], [4.38, 10.27, 38.71], [2.39, 9.42, 38.22], [5.15, 12.3, 38.23], [0.42, 10.28, 37.8], [3.18, 11.44, 37.8], [0.08, 11.44, 36.32], [2.84, 10.28, 36.32], [0.86, 9.41, 35.86], [3.63, 12.31, 35.87], [4.4, 10.28, 35.41], [1.64, 11.45, 35.41], [4.08, 11.44, 33.91], [1.31, 10.29, 33.92], [4.88, 9.43, 33.48], [2.1, 12.3, 33.48], [2.87, 10.29, 32.98], [0.12, 11.43, 32.97], [2.49, 11.44, 31.39], [5.36, 10.24, 31.28], [3.36, 9.42, 31.13], [0.49, 12.35, 31.15], [1.43, 10.36, 30.26], [4.15, 11.46, 30.76], [3.11, 3.02, 40.91], [0.35, 1.78, 40.92], [3.97, 0.95, 40.59], [1.21, 3.85, 40.59], [1.99, 1.79, 40.39], [4.74, 3.02, 40.39], [1.62, 3.0, 38.71], [4.38, 1.81, 38.71], [2.39, 0.96, 38.22], [5.15, 3.84, 38.23], [0.42, 1.83, 37.8], [3.18, 2.98, 37.8], [0.08, 2.98, 36.32], [2.84, 1.82, 36.32], [0.86, 0.96, 35.86], [3.63, 3.85, 35.87], [4.4, 1.83, 35.41], [1.64, 2.99, 35.41], [4.07, 2.99, 33.93], [1.3, 1.82, 33.93], [4.86, 0.98, 33.49], [2.1, 3.84, 33.49], [2.85, 1.83, 33.01], [0.09, 2.98, 32.99], [2.49, 2.95, 31.48], [5.24, 1.85, 31.43], [3.3, 0.87, 31.22], [0.52, 3.91, 31.2], [1.29, 1.84, 30.52], [4.02, 2.98, 30.48]], "relaxed_positions_A": [[4.89, 2.2, 7.08], [0.32, 9.38, 7.42], [5.45, 12.06, 7.93], [3.93, 5.93, 8.08], [0.06, 1.15, 8.36], [1.66, 10.08, 8.82], [3.06, 3.65, 8.33], [4.48, 9.5, 8.96], [0.53, 4.24, 8.83], [5.47, 5.96, 9.06], [0.87, 7.47, 8.22], [1.77, 1.57, 9.2], [2.67, 8.49, 9.87], [4.44, 1.56, 9.79], [1.59, 6.09, 10.53], [5.43, 10.91, 10.39], [4.46, 5.84, 10.73], [2.75, 12.11, 10.9], [2.8, 1.25, 10.93], [2.88, 3.49, 10.98], [1.3, 9.51, 11.37], [0.03, 3.42, 11.32], [3.99, 9.58, 11.48], [2.8, 5.4, 11.79], [1.36, 1.46, 12.21], [4.12, 1.34, 12.43], [3.0, 7.09, 12.69], [5.26, 7.98, 12.71], [2.55, 10.61, 12.84], [0.15, 11.62, 12.88], [1.41, 4.71, 13.02], [4.17, 4.67, 13.19], [0.07, 0.67, 13.61], [1.3, 9.1, 14.03], [2.79, 2.71, 14.09], [4.06, 9.08, 14.14], [0.13, 2.67, 14.3], [0.07, 4.77, 14.53], [0.15, 6.65, 14.6], [1.6, 0.39, 14.86], [2.55, 7.58, 15.0], [4.36, 0.34, 15.09], [1.6, 4.49, 15.77], [5.3, 9.93, 15.86], [4.36, 4.44, 16.0], [2.91, 10.86, 16.26], [2.83, 0.06, 16.33], [2.89, 2.16, 16.56], [1.3, 8.43, 16.72], [0.03, 2.11, 16.77], [4.06, 8.41, 16.83], [2.83, 4.16, 17.25], [1.41, 0.16, 17.67], [4.17, 0.12, 17.84], [2.91, 5.89, 17.98], [5.3, 6.9, 18.02], [2.55, 9.4, 18.24], [0.15, 10.41, 18.28], [1.41, 3.5, 18.42], [4.17, 3.46, 18.59], [0.07, 12.14, 19.01], [1.3, 7.89, 19.43], [2.79, 1.51, 19.49], [4.06, 7.87, 19.54], [0.13, 1.46, 19.7], [0.07, 3.56, 19.93], [0.15, 5.44, 20.0], [1.6, 11.86, 20.26], [2.55, 6.37, 20.4], [4.36, 11.81, 20.49], [1.6, 3.28, 21.17], [5.3, 8.73, 21.26], [4.36, 3.23, 21.4], [2.91, 9.66, 21.66], [2.83, 11.53, 21.73], [2.89, 0.95, 21.96], [1.3, 7.23, 22.12], [0.03, 0.91, 22.17], [4.06, 7.2, 22.23], [2.83, 2.95, 22.65], [1.41, 11.63, 23.07], [4.14, 11.59, 23.31], [2.99, 4.71, 23.26], [5.3, 5.61, 23.31], [2.56, 8.14, 23.66], [0.18, 9.27, 23.87], [1.42, 2.33, 23.82], [4.18, 2.23, 23.96], [0.04, 11.03, 24.47], [1.32, 6.62, 24.74], [2.82, 0.4, 24.92], [4.09, 6.64, 24.79], [0.2, 0.3, 25.07], [0.09, 2.4, 25.34], [5.52, 4.23, 25.28], [1.58, 10.9, 25.84], [2.64, 5.09, 25.8], [4.39, 10.86, 26.13], [1.67, 2.08, 26.55], [5.37, 7.3, 26.47], [4.34, 1.88, 26.74], [2.9, 8.65, 26.81], [2.76, 10.42, 27.16], [2.93, 12.53, 27.71], [1.25, 5.88, 27.28], [0.16, 12.51, 27.69], [3.96, 5.97, 27.33], [2.89, 1.75, 28.09], [1.52, 10.37, 28.7], [3.86, 3.17, 28.95], [2.55, 6.99, 28.72], [1.12, 2.02, 28.96], [3.11, 7.27, 40.78], [0.36, 6.03, 40.79], [3.98, 5.2, 40.46], [1.21, 8.1, 40.46], [1.99, 6.03, 40.26], [4.75, 7.27, 40.26], [1.62, 7.24, 38.58], [4.38, 6.06, 38.58], [2.4, 5.21, 38.09], [5.15, 8.09, 38.1], [0.42, 6.07, 37.67], [3.18, 7.23, 37.67], [0.08, 7.23, 36.19], [2.85, 6.07, 36.19], [0.86, 5.21, 35.73], [3.63, 8.1, 35.74], [4.41, 6.08, 35.28], [1.65, 7.24, 35.28], [4.07, 7.24, 33.81], [1.29, 6.08, 33.81], [4.85, 5.21, 33.36], [2.08, 8.12, 33.39], [2.85, 6.07, 32.94], [0.09, 7.26, 32.9], [2.47, 7.28, 31.46], [5.22, 6.05, 31.31], [3.22, 5.23, 31.07], [0.49, 8.11, 31.01], [1.32, 6.05, 30.7], [4.1, 7.28, 30.71], [3.11, 11.5, 40.78], [0.36, 10.26, 40.79], [3.98, 9.43, 40.46], [1.21, 12.33, 40.46], [1.99, 10.26, 40.26], [4.75, 11.5, 40.26], [1.62, 11.47, 38.58], [4.38, 10.29, 38.58], [2.4, 9.44, 38.09], [5.15, 12.32, 38.1], [0.42, 10.3, 37.67], [3.18, 11.46, 37.67], [0.08, 11.46, 36.19], [2.85, 10.3, 36.19], [0.86, 9.44, 35.73], [3.63, 12.33, 35.74], [4.41, 10.31, 35.28], [1.65, 11.47, 35.28], [4.07, 11.46, 33.77], [1.31, 10.31, 33.78], [4.88, 9.46, 33.35], [2.1, 12.32, 33.34], [2.87, 10.32, 32.83], [0.11, 11.47, 32.84], [2.46, 11.45, 31.21], [5.34, 10.26, 31.13], [3.34, 9.43, 30.99], [0.46, 12.37, 31.01], [1.39, 10.33, 30.13], [4.12, 11.48, 30.6], [3.11, 3.05, 40.78], [0.36, 1.8, 40.79], [3.98, 0.97, 40.46], [1.21, 3.88, 40.46], [1.99, 1.81, 40.26], [4.75, 3.04, 40.26], [1.62, 3.02, 38.58], [4.38, 1.83, 38.58], [2.4, 0.98, 38.09], [5.15, 3.86, 38.1], [0.42, 1.85, 37.67], [3.18, 3.0, 37.67], [0.08, 3.0, 36.19], [2.85, 1.84, 36.19], [0.86, 0.98, 35.73], [3.63, 3.87, 35.74], [4.41, 1.85, 35.28], [1.65, 3.02, 35.28], [4.05, 3.0, 33.79], [1.3, 1.84, 33.77], [4.84, 0.99, 33.35], [2.09, 3.86, 33.35], [2.85, 1.84, 32.83], [0.08, 3.0, 32.84], [2.48, 2.99, 31.35], [5.22, 1.86, 31.29], [3.26, 0.91, 30.97], [0.5, 3.94, 31.04], [1.29, 1.84, 30.33], [4.02, 3.03, 30.33]], "largest_force_eV_per_A": 0.034}, "notes_on_the_results": {"warnings": ["SrBi₂Ta₂O₉'s bare levels, and so the dipole, are those of its partly filled plane, and may be far from a real surface's. So may the line-up, where the crystals hardly bond.", "Alone, the slab of SrBi₂Ta₂O₉ has rearranged, moving an atom of O by 1.2 Å. Its bare levels are that slab's, and the work is measured against it."]}, "run_times": ["structure search with the learned potential PET-MAD and D3 (202 atoms): 1,127 s on 16 vCPUs (AMD EPYC).", "r²SCAN+rVV10 potentials and edges of a bulk crystal in our DFT code (28 atoms): 16 s on 16 vCPUs (AMD EPYC).", "HSE06 band edges of a bulk crystal in our DFT code (28 atoms): 33 s on 60 vCPUs (AMD EPYC).", "r²SCAN+rVV10 relaxation of a slab in our DFT code, 7 runs (90 to 202 atoms): 138 to 1,898 s each on 16 vCPUs (AMD EPYC, Intel Xeon).", "r²SCAN+rVV10 single point of a slab in our DFT code, 3 runs (202 atoms): 292 to 471 s each on 60 vCPUs (Intel Xeon).", "r²SCAN+rVV10 single point of a slab in our DFT code, 4 runs (90 to 112 atoms): 91 to 224 s each on 16 vCPUs (AMD EPYC)."]}